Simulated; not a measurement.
{"material": "I4/mmm Y₂BiO₂(103) on P-3m1 CaCd₂As₂(0001)", "family": "metals on semiconductors and insulators", "design": {"substrate": "CaCd2As2", "film": "Y2BiO2", "fit": 1}, "method": "One abrupt interface between two stoichiometric slabs in vacuum, at 0 K, with the film strained to the substrate. Indices are on the axes of each space group's standard setting. Each crystal was relaxed beforehand in r²SCAN+rVV10 in VASP. The learned potential PET-MAD ranked its faces and endings, and with D3 chose the arrangement, and but for magnetic metals and some other magnets set the film's thinning and inner displacements and each slab's far face, which DFT holds as they are. r²SCAN+rVV10 in our DFT code (PAW, 480 eV, dipole correction) relaxed up to 6 Å on each side of the interface, and the same atoms of each slab alone, for up to three pairs of endings. The values are those of the pair with the highest work of separation less the cost of its two cuts, which is the potential's less what the bare slabs gain in DFT. Band edges are those of the unstrained bulk crystals in HSE06, plus any spin–orbit shift from r²SCAN in VASP, lined up by the atoms' potentials in each slab's middle, and followed to the interface along any field there.", "check_against_measurements": {"summary": "The barriers were compared with published measurements on 249 pairs, whatever face was measured and with a pair's two barriers related by its measured gap, and were 0.45 eV off for electrons and 0.53 for holes (root mean square), with the largest misses on wide gaps. Their differences between two substrates under one metal beat predicting none, though for electrons only narrowly without the gaps of over 5 eV, but those between two metals on one substrate didn't: they were 0.44 eV off against 0.38, though 70% of those measured at 0.2 eV or more had the right sign. The works were compared with those of 62 pairs, mostly from liquid drops on ceramics or glass and then raised by 28% (the median by which the solid metals' calculated surface energies exceed their liquids' measured surface tensions), and were 0.76 J/m² too high on average, most of all on nitrides, SiC and diamond, and their differences were worse than predicting none (1.04 against 0.54 J/m²). The dipole is unchecked. Where two metals' barriers were calculated to differ by 0.65 eV or more, the measured difference was typically a third of that, so a ranking of metals is the calculation's, and may not hold in real contacts. The 25 electron barriers that were calculated at 0.6 eV or less, with 1.5 eV or more for holes, were 0.5 eV too low on average. About a fifth of the library was added after this comparison: most of its magnets, ordered alloys and semimetals, every crystal of over 24 atoms, and those with Pr, Nd or a noble gas. Eleven electron barriers with those metals, seven of them Cr's, were then 0.77 eV off, or 0.43 without Cr on BN, which was 2.2 eV too low. Three more were stopped unfinished.", "properties": {"electron barrier": {"bar": "missed, with an error in a change of substrate of 0.63 eV, against a bar of 0.40 and 1.31 for predicting no change", "least_change_taken_as_resolved": "0.65 eV"}, "hole barrier": {"bar": "missed, with an error in a change of substrate of 0.80 eV, against a bar of 0.40 and 1.71 for predicting no change", "least_change_taken_as_resolved": "0.8 eV"}}, "failed": {"a barrier's change between two metals on one substrate": "an error of 0.44 eV, against a bar of 0.40 and 0.38 for predicting no change", "work of separation": "an error in a change of 1.04 J/m², against a bar of 0.45 and 0.54 for predicting no change"}}, "known_limit": "Against measurements of liquid metals on crystals with a gap, this method's works of separation did worse than predicting no change. They are those of ideal, clean faces, and can be many times the measured ones, above all on diamond, SiC and nitrides.", "warnings": ["Nothing tests how far the two crystals would react in time, or whether this interface could be grown. Other faces, endings or oxygen contents can give very different values."], "substrate": {"formula": "CaCd2As2", "space_group": "P-3m1", "lattice_lengths_A": [4.398, 4.398, 7.155], "face": "(0001)", "cells_in_the_ending": 1, "outer_planes_before_relaxing": "Cd, As at 0.9 Å, Ca at 2.6 Å", "on_the_relaxed_bare_face": "each element's outermost atom lies at a depth of 0.0 Å for Cd, 0.6 Å for As and 2.4 Å for Ca", "hse06_gap_eV": 0.91, "r2scan_rvv10_gap_without_spin_orbit_coupling_eV": 0.77, "spin_orbit_coupling_included": true, "bare_ionisation_energy_eV": 4.22, "bare_electron_affinity_eV": 3.32}, "film": {"formula": "Y2BiO2", "space_group": "I4/mmm", "lattice_lengths_A": [3.855, 3.855, 13.401], "face": "(103)", "cells_in_the_ending": 1, "outer_planes_before_relaxing": "O, Y₂Bi at 0.7 Å, O at 1.5 Å, O at 2.9 Å", "on_the_relaxed_bare_face": "each element's outermost atom lies at a depth of 0.0 Å for O, 0.7 Å for Y and 0.9 Å for Bi", "note": "The lattice lengths are the unstrained crystal's, and the bare levels the strained film's.", "bare_work_function_eV": 3.49}, "fit": "3 cells of Y₂BiO₂(103) on 6 of CaCd₂As₂(0001), with [31-1] along [11-20], in 100.5 Å² and 180 atoms; the film is strained by +1.3% and −3.1% in the plane and +1.2% along its normal", "values": {"electron_barrier_eV": 0.46, "hole_barrier_eV": 0.45, "work_of_separation_J_per_m2": 0.92, "shortest_distance_across_A": 2.35, "interface_dipole_eV": -0.28}, "standard_errors": {}, "definitions": {"electron_barrier_eV": "The substrate's conduction edge less the Fermi level.", "hole_barrier_eV": "The Fermi level less the substrate's valence edge.", "work_of_separation_J_per_m2": "The energy to part the interface into two relaxed slabs, with the film still strained.", "shortest_distance_across_A": "The shortest distance between an atom of the substrate and one of the film.", "interface_dipole_eV": "How far joining raises the film's levels against the substrate's, from where a common vacuum level puts them."}, "search": ["the learned potential PET-MAD, with D3's dispersion, relaxed 32 placings, and has a work of separation of 0.98 J/m² for this one", "CaCd₂As₂ ends, before relaxing and in one cell of its face, in Cd, As at 0.9 Å, Ca at 2.6 Å", "Y₂BiO₂ ends, before relaxing and in one cell of its face, in O, Y₂Bi at 0.7 Å, O at 1.5 Å, O at 2.9 Å"], "other_endings": [], "bonding": "shortest distance across 2.35 Å (O–Cd, the film's atom first); contacts within 1.17 times their covalent radii and 0.7 Å of both atoms' shortest: O–Cd 2.0 per nm² at 2.35–2.39 Å, Bi–Cd 3.0 per nm² at 2.90–3.00 Å, Y–As 3.0 per nm² at 3.07–3.47 Å, Y–Cd 4.0 per nm² at 3.35–3.68 Å", "structure": {"cell_A": [[-8.795, 0.0, 0.0], [2.199, -11.425, 0.0], [0.0, 0.0, 51.84]], "symbols": "Cd As Ca As Cd Cd As Ca As Cd Cd As Ca As Cd Cd As Ca As Cd Cd As Ca As Cd Cd As Ca As Cd Cd As Ca As Cd Cd As Ca As Cd Cd As Ca As Cd Cd As Ca As Cd Cd As Ca As Cd Cd As Ca As Cd Cd As Ca As Cd Cd As Ca As Cd Cd As Ca As Cd Cd As Ca As Cd Cd As Ca As Cd Cd As Ca As Cd Cd As Ca As Cd Cd As Ca As Cd Cd As Ca As Cd Cd As Ca As Cd Cd As Ca As Cd Cd As Ca As Cd O Y Bi Y O O Y Bi Y O O Y Bi Y O O Y Bi Y O O Y Bi Y O O Y Bi Y O O Y Bi Y O O Y Bi Y O O Y Bi Y O O Y Bi Y O O Y Bi Y O O Y Bi Y O", "substrate_atoms": 120, "positions_from_the_learned_potential_A": [[-2.2, -6.35, 6.57], [-4.4, -5.08, 7.14], [-4.4, -7.61, 8.94], [-2.2, -6.35, 10.62], [-4.4, -5.08, 11.54], [-2.2, -6.35, 13.44], [-4.4, -5.08, 14.38], [-4.4, -7.62, 16.07], [-2.2, -6.35, 17.75], [-4.4, -5.08, 18.69], [-2.2, -6.35, 20.6], [-4.4, -5.08, 21.54], [-4.4, -7.62, 23.22], [-2.2, -6.35, 24.91], [-4.4, -5.08, 25.85], [-2.2, -6.35, 27.75], [-4.4, -5.08, 28.67], [-4.38, -7.57, 30.36], [-2.24, -6.36, 32.15], [-4.29, -4.97, 33.08], [-4.4, -2.54, 6.57], [-6.6, -1.27, 7.14], [-6.59, -3.8, 8.94], [-4.4, -2.54, 10.62], [-6.6, -1.27, 11.54], [-4.4, -2.54, 13.44], [-6.6, -1.27, 14.38], [-6.6, -3.81, 16.07], [-4.4, -2.54, 17.75], [-6.6, -1.27, 18.69], [-4.4, -2.54, 20.6], [-6.6, -1.27, 21.54], [-6.6, -3.81, 23.22], [-4.4, -2.54, 24.91], [-6.6, -1.27, 25.85], [-4.4, -2.54, 27.75], [-6.59, -1.28, 28.63], [-6.52, -3.78, 30.41], [-4.25, -2.56, 31.98], [-6.27, -1.29, 33.09], [-6.6, -6.35, 6.57], [-0.0, -5.08, 7.14], [0.0, -7.61, 8.94], [-6.6, -6.35, 10.62], [-0.0, -5.08, 11.54], [-6.6, -6.35, 13.44], [-0.0, -5.08, 14.38], [-0.0, -7.62, 16.07], [-6.6, -6.35, 17.75], [-0.0, -5.08, 18.69], [-6.6, -6.35, 20.6], [-0.0, -5.08, 21.54], [-0.0, -7.62, 23.22], [-6.6, -6.35, 24.91], [-0.0, -5.08, 25.85], [-6.6, -6.35, 27.75], [0.02, -5.07, 28.7], [-0.13, -7.58, 30.35], [-6.58, -6.32, 32.54], [-0.08, -4.97, 32.63], [-0.0, -2.54, 6.57], [-2.2, -1.27, 7.14], [-2.2, -3.8, 8.94], [-0.0, -2.54, 10.62], [-2.2, -1.27, 11.54], [-0.0, -2.54, 13.44], [-2.2, -1.27, 14.38], [-2.2, -3.81, 16.07], [-0.0, -2.54, 17.75], [-2.2, -1.27, 18.69], [-0.0, -2.54, 20.6], [-2.2, -1.27, 21.54], [-2.2, -3.81, 23.22], [-0.0, -2.54, 24.91], [-2.2, -1.27, 25.85], [-0.0, -2.54, 27.75], [-2.2, -1.27, 28.66], [-2.22, -3.83, 30.31], [0.24, -2.42, 32.17], [-2.07, -1.17, 32.59], [-0.0, -10.15, 6.57], [-2.2, -8.89, 7.14], [-2.2, -11.42, 8.94], [-0.0, -10.16, 10.62], [-2.2, -8.89, 11.54], [-0.0, -10.16, 13.44], [-2.2, -8.89, 14.38], [-4.4, 0.0, 16.07], [-0.0, -10.16, 17.75], [-2.2, -8.89, 18.69], [-0.0, -10.16, 20.6], [-2.2, -8.89, 21.54], [-4.4, 0.0, 23.22], [-0.0, -10.16, 24.91], [-2.2, -8.89, 25.85], [-0.0, -10.16, 27.75], [-2.22, -8.89, 28.66], [-4.44, -0.01, 30.32], [-0.26, -10.06, 32.12], [-2.56, -8.83, 33.0], [-4.4, -10.15, 6.57], [-6.6, -8.89, 7.14], [-6.59, -11.42, 8.94], [-4.4, -10.16, 10.62], [-6.6, -8.89, 11.54], [-4.4, -10.16, 13.44], [-6.6, -8.89, 14.38], [0.0, 0.0, 16.07], [-4.4, -10.16, 17.75], [-6.6, -8.89, 18.69], [-4.4, -10.16, 20.6], [-6.6, -8.89, 21.54], [0.0, 0.0, 23.22], [-4.4, -10.16, 24.91], [-6.6, -8.89, 25.85], [-4.4, -10.16, 27.75], [-6.61, -8.87, 28.72], [-8.74, -0.08, 30.23], [-4.52, -10.27, 32.03], [-6.72, -8.96, 32.41], [-0.25, -8.29, 45.27], [0.19, -6.24, 44.6], [-5.48, -7.41, 44.37], [-2.23, -8.68, 44.35], [-1.77, -6.62, 43.74], [-2.52, -8.75, 42.21], [-2.08, -6.68, 41.5], [1.0, -7.94, 41.4], [-5.31, -5.36, 41.47], [-4.11, -7.1, 40.78], [-5.63, -5.44, 39.28], [-4.42, -7.18, 38.59], [-1.17, -8.47, 38.64], [-7.64, -5.87, 38.48], [-6.43, -7.59, 37.72], [0.81, -5.9, 36.28], [-6.79, -7.58, 35.53], [-3.38, -9.13, 35.85], [-1.22, -6.38, 35.46], [0.0, -8.01, 34.86], [-0.98, -4.48, 45.27], [-0.54, -2.43, 44.6], [-6.21, -3.6, 44.37], [-2.96, -4.87, 44.35], [-2.5, -2.81, 43.74], [-3.26, -4.94, 42.21], [-2.81, -2.87, 41.5], [0.26, -4.13, 41.4], [-6.05, -1.55, 41.47], [-4.84, -3.29, 40.78], [-6.39, -1.64, 39.29], [-5.17, -3.36, 38.59], [-1.9, -4.59, 38.7], [-8.39, -2.06, 38.5], [-7.18, -3.78, 37.78], [0.08, -2.18, 36.29], [-7.5, -3.87, 35.6], [-4.19, -5.04, 35.98], [-1.92, -2.63, 35.56], [-0.76, -4.33, 34.84], [-1.71, -0.68, 45.27], [0.93, -10.05, 44.6], [-4.75, -11.22, 44.37], [-3.7, -1.06, 44.35], [-1.04, -10.42, 43.74], [-3.99, -1.13, 42.21], [-1.34, -10.49, 41.5], [-0.47, -0.32, 41.4], [-4.58, -9.17, 41.47], [-3.37, -10.91, 40.78], [-4.92, -9.25, 39.26], [-3.73, -11.01, 38.6], [-2.64, -0.7, 38.68], [-6.91, -9.66, 38.37], [-7.94, -0.01, 37.74], [1.64, -9.74, 36.09], [-8.25, -0.15, 35.55], [-4.98, -1.04, 35.77], [-0.33, -10.12, 35.17], [-1.49, -0.62, 34.81]], "relaxed_positions_A": [[-2.2, -6.35, 6.57], [-4.4, -5.08, 7.14], [-4.4, -7.61, 8.94], [-2.2, -6.35, 10.62], [-4.4, -5.08, 11.54], [-2.2, -6.35, 13.44], [-4.4, -5.08, 14.38], [-4.4, -7.62, 16.07], [-2.2, -6.35, 17.75], [-4.4, -5.08, 18.69], [-2.2, -6.35, 20.6], [-4.4, -5.08, 21.54], [-4.4, -7.62, 23.22], [-2.2, -6.35, 24.91], [-4.4, -5.08, 25.85], [-2.2, -6.35, 27.75], [-4.4, -5.09, 28.67], [-4.39, -7.56, 30.41], [-2.23, -6.34, 32.15], [-4.29, -4.96, 33.09], [-4.4, -2.54, 6.57], [-6.6, -1.27, 7.14], [-6.59, -3.8, 8.94], [-4.4, -2.54, 10.62], [-6.6, -1.27, 11.54], [-4.4, -2.54, 13.44], [-6.6, -1.27, 14.38], [-6.6, -3.81, 16.07], [-4.4, -2.54, 17.75], [-6.6, -1.27, 18.69], [-4.4, -2.54, 20.6], [-6.6, -1.27, 21.54], [-6.6, -3.81, 23.22], [-4.4, -2.54, 24.91], [-6.6, -1.27, 25.85], [-4.4, -2.54, 27.75], [-6.59, -1.28, 28.64], [-6.51, -3.79, 30.42], [-4.26, -2.55, 31.97], [-6.29, -1.31, 33.12], [-6.6, -6.35, 6.57], [-0.0, -5.08, 7.14], [0.0, -7.61, 8.94], [-6.6, -6.35, 10.62], [0.0, -5.08, 11.54], [-6.6, -6.35, 13.44], [0.0, -5.08, 14.38], [0.0, -7.62, 16.07], [-6.6, -6.35, 17.75], [0.0, -5.08, 18.69], [-6.6, -6.35, 20.6], [0.0, -5.08, 21.54], [0.0, -7.62, 23.22], [-6.6, -6.35, 24.91], [0.0, -5.08, 25.85], [-6.6, -6.35, 27.75], [0.02, -5.08, 28.7], [-0.12, -7.59, 30.38], [-6.58, -6.32, 32.52], [-0.07, -4.95, 32.67], [-0.0, -2.54, 6.57], [-2.2, -1.27, 7.14], [-2.2, -3.8, 8.94], [-0.0, -2.54, 10.62], [-2.2, -1.27, 11.54], [0.0, -2.54, 13.44], [-2.2, -1.27, 14.38], [-2.2, -3.81, 16.07], [0.0, -2.54, 17.75], [-2.2, -1.27, 18.69], [0.0, -2.54, 20.6], [-2.2, -1.27, 21.54], [-2.2, -3.81, 23.22], [0.0, -2.54, 24.91], [-2.2, -1.27, 25.85], [0.0, -2.54, 27.75], [-2.2, -1.27, 28.67], [-2.2, -3.83, 30.34], [0.23, -2.41, 32.13], [-2.08, -1.19, 32.63], [-0.0, -10.15, 6.57], [-2.2, -8.89, 7.14], [-2.2, -11.42, 8.94], [-0.0, -10.16, 10.62], [-2.2, -8.89, 11.54], [0.0, -10.16, 13.44], [-2.2, -8.89, 14.38], [-4.4, 0.0, 16.07], [0.0, -10.16, 17.75], [-2.2, -8.89, 18.69], [0.0, -10.16, 20.6], [-2.2, -8.89, 21.54], [-4.4, 0.0, 23.22], [0.0, -10.16, 24.91], [-2.2, -8.89, 25.85], [0.0, -10.16, 27.75], [-2.22, -8.89, 28.67], [-4.45, -0.0, 30.35], [-0.26, -10.06, 32.15], [-2.54, -8.81, 33.04], [-4.4, -10.15, 6.57], [-6.6, -8.89, 7.14], [-6.59, -11.42, 8.94], [-4.4, -10.16, 10.62], [-6.6, -8.89, 11.54], [-4.4, -10.16, 13.44], [-6.6, -8.89, 14.38], [0.0, 0.0, 16.07], [-4.4, -10.16, 17.75], [-6.6, -8.89, 18.69], [-4.4, -10.16, 20.6], [-6.6, -8.89, 21.54], [0.0, 0.0, 23.22], [-4.4, -10.16, 24.91], [-6.6, -8.89, 25.85], [-4.4, -10.16, 27.75], [-6.61, -8.88, 28.72], [-8.75, -0.06, 30.27], [-4.52, -10.27, 32.08], [-6.72, -8.95, 32.47], [-0.29, -8.29, 45.33], [0.15, -6.23, 44.66], [-5.52, -7.41, 44.43], [-2.27, -8.68, 44.41], [-1.81, -6.61, 43.79], [-2.57, -8.74, 42.27], [-2.12, -6.68, 41.55], [0.96, -7.93, 41.46], [-5.35, -5.36, 41.52], [-4.15, -7.1, 40.83], [-5.63, -5.44, 39.32], [-4.42, -7.18, 38.65], [-1.11, -8.4, 38.8], [-7.62, -5.87, 38.5], [-6.41, -7.59, 37.75], [0.81, -5.91, 36.31], [-6.79, -7.59, 35.57], [-3.43, -9.05, 35.88], [-1.22, -6.38, 35.47], [-0.02, -8.03, 34.89], [-1.02, -4.48, 45.33], [-0.58, -2.43, 44.66], [-6.26, -3.6, 44.43], [-3.01, -4.87, 44.41], [-2.54, -2.8, 43.79], [-3.3, -4.94, 42.27], [-2.85, -2.87, 41.55], [0.22, -4.13, 41.46], [-6.09, -1.55, 41.52], [-4.88, -3.29, 40.83], [-6.38, -1.63, 39.33], [-5.16, -3.36, 38.66], [-1.83, -4.58, 38.84], [-8.37, -2.05, 38.53], [-7.16, -3.78, 37.81], [0.1, -2.17, 36.33], [-7.5, -3.88, 35.65], [-4.23, -5.03, 35.99], [-1.91, -2.62, 35.61], [-0.76, -4.32, 34.87], [-1.76, -0.67, 45.33], [0.88, -10.04, 44.66], [-4.79, -11.22, 44.43], [-3.74, -1.06, 44.41], [-1.08, -10.42, 43.79], [-4.03, -1.13, 42.27], [-1.39, -10.49, 41.55], [-0.51, -0.32, 41.46], [-4.62, -9.17, 41.52], [-3.42, -10.91, 40.83], [-4.92, -9.25, 39.31], [-3.71, -10.99, 38.65], [-2.58, -0.75, 38.82], [-6.9, -9.65, 38.41], [-7.92, 0.02, 37.77], [1.62, -9.75, 36.13], [-8.24, -0.13, 35.6], [-4.99, -1.13, 35.82], [-0.36, -10.14, 35.22], [-1.5, -0.62, 34.84]], "largest_force_eV_per_A": 0.041}, "run_times": ["structure search with the learned potential PET-MAD and D3 (180 atoms): 235 s on 16 vCPUs (AMD EPYC).", "r²SCAN+rVV10 potentials and edges of a bulk crystal in our DFT code (5 atoms): 4 s on 16 vCPUs (AMD EPYC).", "HSE06 band edges of a bulk crystal in our DFT code (5 atoms): 9 s on 16 vCPUs (AMD EPYC).", "r²SCAN+rVV10 relaxation of a slab in our DFT code, 3 runs (60 to 180 atoms): 111 to 1,727 s each on 16 vCPUs (Intel Xeon).", "r²SCAN+rVV10 single point of a slab in our DFT code (180 atoms): 682 s on 60 vCPUs (Intel Xeon).", "r²SCAN+rVV10 single point of a slab in our DFT code, 2 runs (60 to 120 atoms): 76 to 221 s each on 16 vCPUs (Intel Xeon)."]}